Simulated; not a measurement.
{"title": "Diffusion of Ta through NbO-type WN, as an interstitial", "series": ["Guests in NbO-type WN, between the sites", "Ta in conducting nitrides, between the sites"], "method": "Plane-wave PAW DFT in our DFT code, in a neutral periodic cell of the ideal crystal, of fixed size, at 0 K, with no zero-point energy or spin–orbit coupling. The learned potentials PET-MAD-S 1.6 and PET-OMat-S 1.0 proposed starting structures, and give none of the values. r²SCAN relaxed them with quicker settings: a 2×2×2 k-mesh, a smearing of 0.2 eV, coarser grids, larger cores for a host's late metals, and plane waves that fade out around 390 eV. r²SCAN's energies are single points at those structures, on a 6×6×6 mesh (interpolated from a coarser one) with that cutoff at 510 eV and a search for lower electronic and magnetic states, and are extrapolated from a smearing of 0.1 eV to none. PBEsol, RPBE and optB86b-vdW gave single points on the coarse mesh, with spin only where r²SCAN has moments and with those structures stretched to each one's own lattice, and take r²SCAN's correction for the mesh. Tantalum has 13 valence electrons.", "search": "As the barrier was high, each potential led a search of its own. In the one that is kept, the potential found 43 forms and tried 144 paths between them. Over both, r²SCAN made 52 relaxations, screened the saddles that could matter by single points, and made 26 climbing-image elastic bands, from bent starts. No saddle's vibrations were calculated. The search lets the guest push out a host atom that stays near, but adds no other defect to the ideal crystal. This is diffusion through the perfect lattice, while in a real film grain boundaries are often much faster.", "definitions": "The migration barrier is the highest saddle of the lowest path found on which the guest can travel without end, over the defect's lowest form. The highest saddle over the guest's own element is the solution energy plus the barrier. The guest comes from body-centred cubic Ta. A relaxation volume is by how much the defect would swell a free crystal, and directions are on the conventional cell's three axes.", "known_errors": "Interstitials' barriers in compounds haven't been checked against measurements. In tests, a final mesh 1.6 times as dense moved 9 barriers by 0.01 eV on average (0.4% of their size, and 0.03 eV at most), and 21 vacancies' formation energies by 0.03 eV on average (1.4% of their size, and 0.13 eV at most). Cells of twice the size moved 14 barriers by 0.09 eV on average (3.0% of their size, and 0.39 eV at most), and 12 vacancies' formation energies by 0.07 eV on average (2.3% of their size, and 0.29 eV at most). VASP in our DFT code's place moved 7 barriers by 0.01 eV on average (0.3% of their size, and 0.02 eV at most), and 4 vacancies' formation energies by 0.01 eV on average (0.3% of their size, and 0.02 eV at most). The search can miss a lower path or form. Of 53 routes that a test searched again, twice as hard and with other potentials, 4 ended with a saddle or a resting form over 0.1 eV lower, and 2 with one that much higher, by up to 23% of the barrier. ", "host": {"name": "NbO-type WN", "structure": "NbO type, which is rock salt with ordered vacancies on a quarter of both sites", "space_group": "Pm-3m (221)", "r²SCAN lattice constants, Å": [4.101, 4.101, 4.101], "r²SCAN bulk modulus, GPa": 371, "supercell": "96 sites, at least 11.6 Å from their images", "formation energy, eV per atom": {"r²SCAN": -0.48, "PBEsol": -0.55, "RPBE": -0.24, "optB86b-vdW": -0.54}, "r²SCAN mean Bader charges, e": {"W": 1.51, "N": -1.51}, "r²SCAN chemical potentials, in eV from the pure elements'": {"W-rich": {"W": 0.0, "N": -0.96}, "N-rich": {"W": -0.96, "N": 0.0}}}, "values": {"migration barrier, eV": {"r²SCAN": 7.65, "PBEsol": 7.91, "RPBE": 7.33, "optB86b-vdW": 7.65}, "solution energy, eV": {"r²SCAN": -0.5, "PBEsol": -0.97, "RPBE": -0.39, "optB86b-vdW": -0.81}, "highest saddle over the guest's own element, eV": {"r²SCAN": 7.15, "PBEsol": 6.94, "RPBE": 6.95, "optB86b-vdW": 6.83}, "directions": "That barrier is for travel along [0 0 1] or any equivalent.", "migration barrier in all three dimensions (an upper bound), eV": {"r²SCAN": 7.7, "PBEsol": 7.91, "RPBE": 7.34, "optB86b-vdW": 7.65}, "agreement": "r²SCAN, PBEsol, RPBE and optB86b-vdW put the migration barrier from 7.33 to 7.91 eV, a spread of 8% of r²SCAN's value."}, "rates": {"about": "Each is log₁₀ of a rate in s⁻¹, as ν exp(−E/kT) with that functional's energy. ν is 5.1 THz, the frequency in a sine-shaped well of the limiting hop's r²SCAN height, length and mass. That leaves out the entropy and the number of equivalent hops, which can add two or more decades, and an error of 0.1 eV is 0.75 decades at 400 °C.", "one interstitial's passages over the highest saddle": {"100 °C": {"r²SCAN": -90.6, "PBEsol": -94.2, "RPBE": -86.3, "optB86b-vdW": -90.6}, "400 °C": {"r²SCAN": -44.6, "PBEsol": -46.5, "RPBE": -42.2, "optB86b-vdW": -44.5}, "800 °C": {"r²SCAN": -23.2, "PBEsol": -24.5, "RPBE": -21.7, "optB86b-vdW": -23.2}}}, "the lowest form, in r²SCAN": {"form": "The guest lies off the sites, 2.05 Å from the nearest.", "guest's nearest atoms' distances, Å": {"N": [2.14, 2.14, 2.15, 2.15, 2.15, 2.15]}, "guest's Bader charge, e": 1.97, "guest's Bader volume, Å³": 9.8, "guest's moment, μB": 0.0, "relaxation volume, Å³": 9.3, "atoms around the guest (x y z from it, Å)": "N 0.00 0.00 2.14; N 0.00 0.00 -2.14; N 0.00 -2.15 0.00; N -2.15 0.00 0.00; N 2.15 0.00 0.00; N 0.00 2.15 0.00; W 0.00 -2.06 2.10; W 2.08 -2.08 0.00; W -2.06 0.00 -2.11; W 2.06 0.00 -2.11; W -2.08 -2.08 0.00; W 0.00 2.06 2.11; W 2.08 2.08 0.00; W -2.08 2.09 0.00; W 0.00 -2.13 -2.11; W -2.13 0.00 2.11; W 2.13 0.00 2.11; W 0.00 2.14 -2.11"}, "the highest saddle, in r²SCAN": {"on a hop in which": "an atom of W moves 2.75 Å", "guest's nearest atoms' distances, Å": {"N": [2.05, 2.06, 2.1, 2.11]}, "guest's Bader charge, e": 1.86, "guest's Bader volume, Å³": 11.8, "guest's moment, μB": 0.0, "relaxation volume, Å³": 20.6, "atoms around the guest (x y z from it, Å)": "N 2.04 -0.12 0.06; N -0.02 2.06 0.01; N -2.10 -0.03 0.01; N -0.05 -2.11 0.05; W -0.07 2.02 2.05; W -2.05 0.02 -2.03; W 0.05 2.06 -2.04; W -2.09 -0.04 2.04; W 2.01 0.05 2.17; W -0.21 -2.15 -2.03; W -0.04 -2.07 2.16; W 2.08 -2.24 0.28; N 1.99 2.04 -2.03"}, "path": {"about": "Energies here are r²SCAN's with the quicker settings, over form A, which is the lowest with the final ones. These hops can be repeated without end, and each round advances the guest by 4.1 Å along [0 0 1] on average.", "forms": {"A": {"energy, eV": 0.0, "form": "The guest lies off the sites, 2.05 Å from the nearest."}, "B": {"energy, eV": 0.28, "form": "The guest is on a site of W, 0.07 Å from its centre. An atom of W (3.1 Å from the guest) lies off the sites, 2.13 Å from an atom of N."}, "C": {"energy, eV": 3.87, "form": "The guest is on a site of W, 0.06 Å from its centre. Empty or shared site: W (2.9 Å from the guest). An atom of W (3.0 Å from the guest) lies off the sites, 1.9 Å from an atom of N. An atom of W (4.9 Å from the guest) lies off the sites, 1.9 Å from an atom of N."}, "D": {"energy, eV": 4.89, "form": "The guest is on a site of W, 0.13 Å from its centre. Empty or shared site: W (2.8 Å from the guest). An atom of W (3.0 Å from the guest) lies off the sites, 2.13 Å from an atom of N. An atom of W (3.3 Å from the guest) lies off the sites, 2.11 Å from an atom of N."}, "E": {"energy, eV": 3.8, "form": "The guest is on a site of W, 0.16 Å from its centre. Empty or shared site: W (3.0 Å from the guest). An atom of W (3.0 Å from the guest) lies off the sites, 1.9 Å from an atom of N. An atom of W (3.0 Å from the guest) lies off the sites, 1.9 Å from an atom of N."}}, "hops": [{"from": "B", "to": "C", "in which": "an atom of W moves 2.75 Å", "top, eV": 7.83}, {"from": "C", "to": "D", "in which": "the guest moves 2.81 Å", "top, eV": 6.32}, {"from": "D", "to": "E", "in which": "an atom of W moves 2.94 Å", "top, eV": 6.76}, {"from": "E", "to": "D", "in which": "an atom of W moves 2.94 Å", "top, eV": 6.76}, {"from": "D", "to": "C", "in which": "the guest moves 2.81 Å", "top, eV": 6.32}, {"from": "C", "to": "B", "in which": "an atom of W moves 2.75 Å", "top, eV": 7.83}]}, "run_times": ["r²SCAN relaxation of the perfect supercell, in our DFT code (96 atoms): 46 s on 16 vCPUs (AMD EPYC).", "r²SCAN single points at the full cutoff, on the fine mesh with a search for lower electronic states, and on the coarse mesh, in our DFT code, 4 runs (96 to 97 atoms): 579 to 2,424 s each on 16 vCPUs (AMD EPYC, Intel Xeon).", "single points in PBEsol, RPBE, optB86b-vdW, in our DFT code, 2 runs (96 to 97 atoms): 85 to 2,258 s each on 8 vCPUs (AMD EPYC).", "relaxations of a reference crystal or molecule in each functional, in our DFT code, 8 runs (1 to 6 atoms): 5 to 14 s each on 8 vCPUs (AMD EPYC).", "a search for forms and paths with the learned potential PET-OMat-S 1.0, which only proposes structures, 2 runs (97 atoms): 1,794 to 2,336 s each on 8 vCPUs (AMD EPYC, Intel Xeon).", "a stretch of the search for the lowest path, which is many r²SCAN relaxations and elastic bands, in our DFT code, 11 runs (97 atoms): 6 to 5,371 s each on 16 vCPUs (AMD EPYC, Intel Xeon).", "a search for forms and paths with the learned potential PET-MAD-S 1.6, which only proposes structures (97 atoms): 3,632 s on 8 vCPUs (AMD EPYC)."]}